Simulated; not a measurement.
{"material": "Pbam Bi₂Al₄O₉(001) on Pbca ZnSb(100)", "family": "junctions of semiconductors and insulators", "design": {"substrate": "ZnSb", "film": "Bi2Al4O9", "fit": 1}, "method": "One abrupt interface between two stoichiometric slabs in vacuum, at 0 K, with the film strained to the substrate. Indices are on the axes of each space group's standard setting. Each crystal was relaxed beforehand in r²SCAN+rVV10 in VASP. The learned potential PET-MAD ranked its faces and endings, and with D3 chose the arrangement, and but for magnetic metals and some other magnets set the film's thinning and inner displacements and each slab's far face, which DFT holds as they are. r²SCAN+rVV10 in our DFT code (PAW, 480 eV, dipole correction) relaxed up to 6 Å on each side of the interface, and the same atoms of each slab alone, for up to three pairs of endings. The values are those of the pair with the highest work of separation less the cost of its two cuts, which is the potential's less what the bare slabs gain in DFT. Band edges are those of the unstrained bulk crystals in HSE06, plus any spin–orbit shift, lined up by the atoms' potentials in each slab's middle, and followed to the interface along any field there. The spin–orbit shifts of Bi₂Al₄O₉ are HSE06's own, on that build. They're how far the whole zone's edges move, against the mean potential, when the coupling is turned on. The spin–orbit shifts of ZnSb are from r²SCAN in VASP.", "check_against_measurements": {"summary": "The valence offsets were compared with published measurements on 103 pairs, whatever face was measured, and the conduction offsets on 40, many of them derived from measured gaps. They were 0.91 and 0.93 eV off (root mean square). Half of the valence offsets were within 0.38 eV, but 19 missed by over 1 eV, and the worst by 3.9 eV. Sorted afterwards, those with a face that is said to be made neutral by a partly filled plane, or with a warning of a field, did no better than predicting no change, and those with a gap of over 6 eV were about 1.2 eV off. The work and the dipole are unchecked. About a fifth of the library was added after this comparison: most of its magnets, ordered alloys and semimetals, every crystal of over 24 atoms, and those with Pr, Nd or a noble gas.", "properties": {"valence offset": {"bar": "missed, with a mean error in a change of 0.92 eV, against a bar of 0.35 and 1.76 for predicting no change", "least_change_taken_as_resolved": "0.95 eV"}, "conduction offset": {"bar": "missed, with a mean error in a change of 0.70 eV, against a bar of 0.35 and 1.42 for predicting no change", "least_change_taken_as_resolved": "0.95 eV"}}}, "warnings": ["Only those faces of Bi₂Al₄O₉ that have small cells were tried, so it may have one of lower energy.", "Nothing tests how far the two crystals would react in time, or whether this interface could be grown. Other faces, endings or oxygen contents can give very different values."], "caution": "Some of these results are doubtful; see the notes after them.", "substrate": {"formula": "ZnSb", "space_group": "Pbca", "lattice_lengths_A": [6.194, 7.691, 8.097], "face": "(100)", "cells_in_the_ending": 1, "outer_planes_before_relaxing": "Sb₂, Zn₂ at 0.6 Å, Zn₂ at 1.1 Å, Sb₂ at 1.8 Å", "on_the_relaxed_bare_face": "each element's outermost atom lies at a depth of 0.0 Å for Sb and 1.3 Å for Zn", "hse06_gap_eV": 0.57, "r2scan_rvv10_gap_without_spin_orbit_coupling_eV": 0.43, "spin_orbit_coupling_included": true, "bare_ionisation_energy_eV": 4.74, "bare_electron_affinity_eV": 4.16}, "film": {"formula": "Bi2Al4O9", "space_group": "Pbam", "lattice_lengths_A": [7.695, 8.102, 5.677], "face": "(001)", "cells_in_the_ending": 1, "outer_planes_before_relaxing": "Bi₂O₂, Al₂O₄ at 1.4 Å, Al₄O₆ at 2.8 Å (the cut goes through a plane of Bi₄O₄, and leaves it partly filled, with Bi₂O₂)", "on_the_relaxed_bare_face": "each element's outermost atom lies at a depth of 0.0 Å for O, 0.1 Å for Bi and 1.6 Å for Al", "note": "The lattice lengths are the unstrained crystal's, and the bare levels the strained film's.", "hse06_gap_eV": 3.81, "r2scan_rvv10_gap_without_spin_orbit_coupling_eV": 3.17, "spin_orbit_coupling_included": true, "bare_ionisation_energy_eV": 5.95, "bare_electron_affinity_eV": 2.14}, "fit": "1 cell of Bi₂Al₄O₉(001) on 1 of ZnSb(100), with [100] along [010], in 62.3 Å² and 184 atoms; the film is strained by −0.1% and −0.1% in the plane and +0.1% along its normal", "values": {"valence_offset_eV": -2.74, "conduction_offset_eV": 0.5, "work_of_separation_J_per_m2": 0.63, "shortest_distance_across_A": 2.0, "interface_dipole_eV": -1.53, "alignment": "straddling (type I), with the lower conduction edge in ZnSb and the higher valence edge in ZnSb"}, "standard_errors": {}, "definitions": {"valence_offset_eV": "The film's valence edge less the substrate's.", "conduction_offset_eV": "The film's conduction edge less the substrate's.", "work_of_separation_J_per_m2": "The energy to part the interface into two relaxed slabs, with the film still strained.", "shortest_distance_across_A": "The shortest distance between an atom of the substrate and one of the film.", "interface_dipole_eV": "How far joining raises the film's levels against the substrate's, from where a common vacuum level puts them."}, "search": ["the learned potential PET-MAD, with D3's dispersion, relaxed 32 placings, and has a work of separation of 0.58 J/m² for this one", "ZnSb ends, before relaxing and in one cell of its face, in Sb₂, Zn₂ at 0.6 Å, Zn₂ at 1.1 Å, Sb₂ at 1.8 Å", "Bi₂Al₄O₉ ends, before relaxing and in one cell of its face, in Bi₂O₂, Al₂O₄ at 1.4 Å, Al₄O₆ at 2.8 Å (the cut goes through a plane of Bi₄O₄, and leaves it partly filled, with Bi₂O₂)"], "other_endings": [], "bonding": "shortest distance across 2.00 Å (O–Zn, the film's atom first); contacts within 1.17 times their covalent radii and 0.7 Å of both atoms' shortest: O–Zn 3.2 per nm² at 2.00 Å", "structure": {"cell_A": [[7.692, 0.0, 0.0], [0.0, 8.097, 0.0], [0.0, 0.0, 61.44]], "symbols": "Sb Sb Zn Zn Zn Zn Sb Sb Sb Sb Zn Zn Zn Zn Sb Sb Sb Sb Zn Zn Zn Zn Sb Sb Sb Sb Zn Zn Zn Zn Sb Sb Sb Sb Zn Zn Zn Zn Sb Sb Sb Sb Zn Zn Zn Zn Sb Sb Sb Sb Zn Zn Zn Zn Sb Sb Sb Sb Zn Zn Zn Zn Sb Sb Bi Bi O O O O O O Al Al Al Al Al Al O O O O O O Al Al O O O O Bi Bi Bi Bi O O O O O O O O Al Al Al Al Al Al O O O O O O Al Al O O O O Bi Bi Bi Bi O O O O O O O O Al Al Al Al Al Al O O O O O O Al Al O O O O Bi Bi Bi Bi O O O O O O O O Al Al Al Al Al Al O O O O O O Al Al O O O O Bi Bi O O", "substrate_atoms": 64, "positions_from_the_learned_potential_A": [[4.52, 4.88, 6.85], [7.01, 0.85, 6.86], [0.89, 2.4, 8.18], [2.95, 6.44, 8.17], [6.51, 5.24, 8.51], [5.02, 1.19, 8.52], [3.3, 3.21, 8.82], [0.54, 7.26, 8.81], [4.5, 7.26, 10.25], [7.04, 3.21, 10.25], [0.8, 1.01, 10.91], [3.04, 5.05, 10.91], [6.89, 7.06, 11.36], [4.65, 3.01, 11.37], [3.21, 0.89, 12.02], [0.64, 4.93, 12.02], [4.49, 4.93, 13.36], [7.05, 0.89, 13.36], [0.81, 3.02, 14.0], [3.04, 7.07, 14.0], [6.88, 5.07, 14.48], [4.65, 1.02, 14.48], [3.21, 3.16, 15.12], [0.64, 7.21, 15.12], [4.49, 7.21, 16.45], [7.05, 3.16, 16.45], [0.81, 1.02, 17.09], [3.04, 5.07, 17.09], [6.88, 7.07, 17.58], [4.65, 3.02, 17.58], [3.21, 0.89, 18.22], [0.64, 4.93, 18.22], [4.49, 4.93, 19.55], [7.05, 0.89, 19.55], [0.81, 3.02, 20.19], [3.04, 7.07, 20.19], [6.88, 5.07, 20.67], [4.65, 1.02, 20.67], [3.21, 3.16, 21.31], [0.64, 7.21, 21.31], [4.49, 7.21, 22.65], [7.05, 3.16, 22.65], [0.81, 1.02, 23.29], [3.04, 5.07, 23.29], [6.88, 7.07, 23.77], [4.65, 3.02, 23.77], [3.21, 0.89, 24.41], [0.64, 4.93, 24.41], [4.44, 4.97, 25.68], [7.1, 0.92, 25.69], [0.81, 3.05, 26.46], [3.03, 7.1, 26.46], [6.82, 5.12, 26.77], [4.71, 1.07, 26.77], [3.27, 3.17, 27.54], [0.58, 7.22, 27.54], [4.56, 7.4, 28.86], [6.97, 3.36, 28.86], [1.06, 1.38, 29.01], [2.78, 5.42, 29.02], [7.1, 7.07, 30.1], [4.44, 3.03, 30.1], [3.03, 0.88, 30.67], [0.82, 4.92, 30.67], [2.83, 1.09, 54.46], [1.03, 5.14, 54.46], [2.8, 3.16, 54.59], [1.06, 7.2, 54.58], [2.72, 5.26, 53.16], [4.45, 1.76, 53.2], [1.13, 1.21, 53.17], [7.11, 5.8, 53.2], [3.61, 3.57, 53.02], [0.25, 7.62, 53.03], [2.79, 6.3, 51.7], [5.02, 0.8, 51.8], [6.53, 4.85, 51.8], [1.07, 2.25, 51.7], [3.96, 7.55, 51.56], [7.58, 3.49, 51.56], [2.67, 2.93, 51.63], [4.85, 4.27, 51.89], [6.69, 0.22, 51.89], [1.18, 6.98, 51.63], [3.85, 3.56, 50.37], [0.0, 7.61, 50.37], [4.88, 1.92, 50.4], [2.92, 5.22, 50.29], [6.67, 5.97, 50.4], [0.93, 1.18, 50.29], [2.57, 0.85, 48.91], [5.13, 6.25, 48.91], [6.42, 2.21, 48.91], [1.28, 4.9, 48.91], [2.75, 2.99, 48.91], [4.95, 4.11, 48.91], [6.6, 0.06, 48.91], [1.1, 7.04, 48.91], [2.88, 5.22, 47.49], [4.83, 1.88, 47.49], [0.98, 1.17, 47.49], [6.72, 5.93, 47.49], [3.85, 3.55, 47.43], [0.0, 7.6, 47.43], [2.7, 6.29, 46.07], [4.99, 0.81, 46.07], [6.55, 4.86, 46.07], [1.15, 2.24, 46.07], [3.84, 7.6, 46.07], [0.01, 3.55, 46.07], [2.8, 2.84, 46.07], [4.91, 4.26, 46.07], [6.64, 0.21, 46.07], [1.05, 6.88, 46.07], [3.85, 3.55, 44.71], [0.0, 7.6, 44.71], [4.83, 1.88, 44.65], [2.87, 5.22, 44.65], [6.72, 5.93, 44.65], [0.98, 1.17, 44.65], [2.57, 0.85, 43.23], [5.13, 6.25, 43.23], [6.42, 2.21, 43.23], [1.28, 4.9, 43.23], [2.75, 2.99, 43.23], [4.95, 4.11, 43.23], [6.6, 0.06, 43.23], [1.1, 7.04, 43.23], [2.88, 5.22, 41.81], [4.83, 1.88, 41.8], [0.98, 1.17, 41.81], [6.72, 5.93, 41.81], [3.85, 3.55, 41.75], [0.0, 7.6, 41.75], [2.7, 6.29, 40.39], [4.99, 0.81, 40.39], [6.55, 4.86, 40.39], [1.15, 2.24, 40.39], [3.84, 7.6, 40.38], [0.01, 3.55, 40.39], [2.8, 2.84, 40.39], [4.91, 4.26, 40.39], [6.64, 0.21, 40.39], [1.05, 6.88, 40.39], [3.85, 3.55, 39.02], [0.0, 7.6, 39.03], [4.83, 1.88, 38.97], [2.87, 5.22, 38.97], [6.72, 5.93, 38.97], [0.98, 1.17, 38.97], [2.58, 0.82, 37.58], [5.16, 6.25, 37.54], [6.39, 2.2, 37.53], [1.27, 4.87, 37.58], [2.74, 2.98, 37.53], [4.93, 4.1, 37.55], [6.61, 0.06, 37.55], [1.12, 7.03, 37.53], [2.81, 5.18, 36.08], [4.76, 1.85, 36.15], [1.04, 1.13, 36.08], [6.78, 5.9, 36.15], [3.83, 3.54, 36.09], [0.02, 7.59, 36.09], [2.66, 6.27, 34.66], [4.92, 0.82, 34.71], [6.62, 4.87, 34.71], [1.19, 2.22, 34.67], [3.82, 7.57, 34.66], [0.03, 3.52, 34.67], [2.84, 2.82, 34.6], [5.0, 4.21, 34.8], [6.55, 0.16, 34.8], [1.01, 6.87, 34.6], [4.03, 3.54, 33.42], [7.52, 7.59, 33.42], [4.99, 1.91, 33.3], [3.12, 5.25, 33.28], [6.56, 5.96, 33.3], [0.73, 1.2, 33.28], [4.7, 6.21, 32.16], [6.84, 2.15, 32.16], [4.73, 4.04, 31.77], [6.81, 8.09, 31.77]], "relaxed_positions_A": [[4.52, 4.88, 6.85], [7.01, 0.85, 6.86], [0.89, 2.4, 8.18], [2.95, 6.44, 8.17], [6.51, 5.24, 8.51], [5.02, 1.19, 8.52], [3.3, 3.21, 8.82], [0.54, 7.26, 8.81], [4.5, 7.26, 10.25], [7.04, 3.21, 10.25], [0.8, 1.01, 10.91], [3.04, 5.05, 10.91], [6.89, 7.06, 11.36], [4.65, 3.01, 11.37], [3.21, 0.89, 12.02], [0.64, 4.93, 12.02], [4.49, 4.93, 13.36], [7.05, 0.89, 13.36], [0.81, 3.02, 14.0], [3.04, 7.07, 14.0], [6.88, 5.07, 14.48], [4.65, 1.02, 14.48], [3.21, 3.16, 15.12], [0.64, 7.21, 15.12], [4.49, 7.21, 16.45], [7.05, 3.16, 16.45], [0.81, 1.02, 17.09], [3.04, 5.07, 17.09], [6.88, 7.07, 17.58], [4.65, 3.02, 17.58], [3.21, 0.89, 18.22], [0.64, 4.93, 18.22], [4.49, 4.93, 19.55], [7.05, 0.89, 19.55], [0.81, 3.02, 20.19], [3.04, 7.07, 20.19], [6.88, 5.07, 20.67], [4.65, 1.02, 20.67], [3.21, 3.16, 21.31], [0.64, 7.21, 21.31], [4.49, 7.21, 22.65], [7.05, 3.16, 22.65], [0.81, 1.02, 23.29], [3.04, 5.07, 23.29], [6.88, 7.07, 23.77], [4.65, 3.02, 23.77], [3.21, 0.89, 24.41], [0.64, 4.93, 24.41], [4.44, 4.96, 25.71], [7.1, 0.92, 25.71], [0.83, 3.03, 26.44], [3.02, 7.08, 26.44], [6.84, 5.08, 26.79], [4.7, 1.03, 26.79], [3.28, 3.14, 27.52], [0.57, 7.19, 27.52], [4.53, 7.36, 28.88], [7.01, 3.31, 28.88], [1.08, 1.32, 29.02], [2.77, 5.37, 29.02], [7.08, 7.1, 30.06], [4.47, 3.05, 30.06], [3.07, 0.9, 30.68], [0.78, 4.95, 30.67], [2.83, 1.11, 54.46], [1.03, 5.16, 54.46], [2.8, 3.18, 54.59], [1.06, 7.22, 54.58], [2.72, 5.28, 53.16], [4.44, 1.77, 53.2], [1.13, 1.23, 53.17], [7.1, 5.82, 53.2], [3.61, 3.59, 53.02], [0.25, 7.64, 53.02], [2.79, 6.31, 51.7], [5.02, 0.82, 51.8], [6.53, 4.87, 51.8], [1.07, 2.26, 51.7], [3.96, 7.57, 51.56], [7.58, 3.51, 51.56], [2.67, 2.95, 51.63], [4.85, 4.29, 51.89], [6.69, 0.24, 51.89], [1.18, 7.0, 51.63], [3.85, 3.57, 50.36], [-0.0, 7.62, 50.37], [4.88, 1.94, 50.4], [2.92, 5.24, 50.29], [6.67, 5.99, 50.4], [0.93, 1.2, 50.29], [2.57, 0.86, 48.91], [5.13, 6.27, 48.91], [6.42, 2.22, 48.91], [1.28, 4.91, 48.91], [2.75, 3.01, 48.91], [4.95, 4.13, 48.91], [6.6, 0.08, 48.91], [1.1, 7.05, 48.91], [2.88, 5.24, 47.49], [4.83, 1.9, 47.49], [0.98, 1.19, 47.49], [6.72, 5.95, 47.49], [3.85, 3.57, 47.43], [0.0, 7.62, 47.43], [2.7, 6.31, 46.07], [4.99, 0.83, 46.07], [6.55, 4.88, 46.07], [1.15, 2.26, 46.07], [3.84, 7.62, 46.06], [0.01, 3.57, 46.07], [2.8, 2.86, 46.07], [4.9, 4.28, 46.07], [6.64, 0.23, 46.07], [1.05, 6.9, 46.07], [3.85, 3.57, 44.71], [0.0, 7.62, 44.71], [4.83, 1.9, 44.65], [2.87, 5.24, 44.65], [6.72, 5.95, 44.65], [0.98, 1.19, 44.65], [2.57, 0.86, 43.23], [5.13, 6.27, 43.23], [6.42, 2.22, 43.23], [1.28, 4.91, 43.23], [2.75, 3.01, 43.23], [4.95, 4.13, 43.23], [6.6, 0.08, 43.23], [1.1, 7.05, 43.23], [2.88, 5.24, 41.8], [4.83, 1.9, 41.8], [0.98, 1.19, 41.81], [6.72, 5.95, 41.81], [3.85, 3.57, 41.75], [0.0, 7.62, 41.75], [2.7, 6.31, 40.39], [4.99, 0.83, 40.38], [6.55, 4.88, 40.39], [1.15, 2.26, 40.39], [3.84, 7.62, 40.38], [0.01, 3.57, 40.39], [2.8, 2.86, 40.39], [4.9, 4.28, 40.39], [6.64, 0.23, 40.39], [1.05, 6.9, 40.39], [3.85, 3.57, 39.02], [0.0, 7.62, 39.03], [4.83, 1.9, 38.97], [2.87, 5.24, 38.97], [6.72, 5.95, 38.97], [0.98, 1.19, 38.97], [2.58, 0.84, 37.56], [5.15, 6.28, 37.54], [6.39, 2.23, 37.53], [1.27, 4.89, 37.56], [2.73, 3.01, 37.53], [4.94, 4.13, 37.56], [6.6, 0.08, 37.56], [1.12, 7.06, 37.53], [2.81, 5.2, 36.08], [4.77, 1.89, 36.16], [1.04, 1.15, 36.08], [6.78, 5.94, 36.17], [3.84, 3.57, 36.09], [0.01, 7.62, 36.09], [2.67, 6.3, 34.67], [4.92, 0.84, 34.74], [6.63, 4.89, 34.74], [1.18, 2.25, 34.67], [3.79, 7.62, 34.81], [0.06, 3.57, 34.81], [2.84, 2.85, 34.6], [5.01, 4.22, 34.8], [6.54, 0.17, 34.8], [1.01, 6.9, 34.6], [4.03, 3.56, 33.42], [7.51, 7.61, 33.42], [4.99, 1.92, 33.32], [3.17, 5.3, 33.29], [6.55, 5.97, 33.32], [0.68, 1.26, 33.29], [4.74, 6.19, 32.1], [6.8, 2.14, 32.1], [4.75, 4.04, 31.78], [6.79, 8.09, 31.78]], "largest_force_eV_per_A": 0.079}, "notes_on_the_results": {"warnings": ["Bi₂Al₄O₉'s bare levels, and so the dipole, are those of its partly filled plane, and may be far from a real surface's. So may the line-up, where the crystals hardly bond.", "The comparison with measurements had no search of the whole zone, and took every spin–orbit shift from r²SCAN, so it doesn't test how the edges of ZnSb and Bi₂Al₄O₉ are found here."]}, "run_times": ["structure search with the learned potential PET-MAD and D3 (184 atoms): 762 s on 16 vCPUs (AMD EPYC).", "r²SCAN+rVV10 potentials and edges of a bulk crystal in our DFT code, 2 runs (16 to 30 atoms): 7 s each on 16 vCPUs (AMD EPYC).", "HSE06 band edges of a bulk crystal in our DFT code (16 atoms): 23 s on 16 vCPUs (AMD EPYC).", "HSE06 band edges of a bulk crystal in our DFT code (30 atoms): 16 s on 60 vCPUs (AMD EPYC).", "r²SCAN+rVV10 relaxation of a slab in our DFT code, 3 runs (64 to 184 atoms): 61 to 548 s each on 16 vCPUs (AMD EPYC, Intel Xeon).", "r²SCAN+rVV10 single point of a slab in our DFT code, 3 runs (64 to 184 atoms): 74 to 437 s each on 16 vCPUs (AMD EPYC, Intel Xeon).", "HSE06 band edges of ZnSb, at listed points and over the zone, in our DFT code (16 atoms): 21 s on 16 vCPUs (AMD EPYC).", "HSE06 band edges of Bi₂Al₄O₉, at listed points and over the zone, in our DFT code (30 atoms): 19 s on 16 vCPUs (AMD EPYC).", "HSE06 band edges of Bi₂Al₄O₉ over the zone, without and with spin–orbit coupling, each started from r²SCAN, in our DFT code (30 atoms): 317 s on 16 vCPUs (Intel Xeon)."]}